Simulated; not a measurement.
{"material": "P6₄22 TaSi₂(0001) on Cmc2₁ Ag₅SbS₄(110)", "family": "metals on semiconductors and insulators", "design": {"substrate": "Ag5SbS4", "film": "TaSi2", "fit": 1}, "method": "One abrupt interface between two stoichiometric slabs in vacuum, at 0 K, with the film strained to the substrate. Indices are on the axes of each space group's standard setting. Each crystal was relaxed beforehand in r²SCAN+rVV10 in VASP. The learned potential PET-MAD ranked its faces and endings, and with D3 chose the arrangement, and but for magnetic metals and some other magnets set the film's thinning and inner displacements and each slab's far face, which DFT holds as they are. r²SCAN+rVV10 in our DFT code (PAW, 480 eV, dipole correction) relaxed up to 6 Å on each side of the interface, and the same atoms of each slab alone, for up to three pairs of endings. The values are those of the pair with the highest work of separation less the cost of its two cuts, which is the potential's less what the bare slabs gain in DFT. Band edges are those of the unstrained bulk crystals in HSE06, plus any spin–orbit shift from r²SCAN in VASP, lined up by the atoms' potentials in each slab's middle, and followed to the interface along any field there.", "check_against_measurements": {"summary": "The barriers were compared with published measurements on 249 pairs, whatever face was measured and with a pair's two barriers related by its measured gap, and were 0.45 eV off for electrons and 0.53 for holes (root mean square), with the largest misses on wide gaps. Their differences between two substrates under one metal beat predicting none, though for electrons only narrowly without the gaps of over 5 eV, but those between two metals on one substrate didn't: they were 0.44 eV off against 0.38, though 70% of those measured at 0.2 eV or more had the right sign. The works were compared with those of 62 pairs, mostly from liquid drops on ceramics or glass and then raised by 28% (the median by which the solid metals' calculated surface energies exceed their liquids' measured surface tensions), and were 0.76 J/m² too high on average, most of all on nitrides, SiC and diamond, and their differences were worse than predicting none (1.04 against 0.54 J/m²). The dipole is unchecked. Where two metals' barriers were calculated to differ by 0.65 eV or more, the measured difference was typically a third of that, so a ranking of metals is the calculation's, and may not hold in real contacts. The 25 electron barriers that were calculated at 0.6 eV or less, with 1.5 eV or more for holes, were 0.5 eV too low on average. About a fifth of the library was added after this comparison: most of its magnets, ordered alloys and semimetals, every crystal of over 24 atoms, and those with Pr, Nd or a noble gas. Eleven electron barriers with those metals, seven of them Cr's, were then 0.77 eV off, or 0.43 without Cr on BN, which was 2.2 eV too low. Three more were stopped unfinished.", "properties": {"electron barrier": {"bar": "missed, with an error in a change of substrate of 0.63 eV, against a bar of 0.40 and 1.31 for predicting no change", "least_change_taken_as_resolved": "0.65 eV"}, "hole barrier": {"bar": "missed, with an error in a change of substrate of 0.80 eV, against a bar of 0.40 and 1.71 for predicting no change", "least_change_taken_as_resolved": "0.8 eV"}}, "failed": {"a barrier's change between two metals on one substrate": "an error of 0.44 eV, against a bar of 0.40 and 0.38 for predicting no change", "work of separation": "an error in a change of 1.04 J/m², against a bar of 0.45 and 0.54 for predicting no change"}}, "known_limit": "Against measurements of liquid metals on crystals with a gap, this method's works of separation did worse than predicting no change. They are those of ideal, clean faces, and can be many times the measured ones, above all on diamond, SiC and nitrides.", "warnings": ["Nothing tests how far the two crystals would react in time, or whether this interface could be grown. Other faces, endings or oxygen contents can give very different values."], "caution": "Some of these results are doubtful; see the notes after them.", "substrate": {"formula": "Ag5SbS4", "space_group": "Cmc2_1", "lattice_lengths_A": [7.787, 12.319, 8.581], "face": "(110)", "cells_in_the_ending": 1, "outer_planes_before_relaxing": "Ag, S at 0.6 Å, S at 1.1 Å, Ag at 1.8 Å (the cut goes through a plane of Ag₂, and leaves it partly filled, with Ag)", "on_the_relaxed_bare_face": "each element's outermost atom lies at a depth of 0.0 Å for S, 0.2 Å for Ag and 2.4 Å for Sb", "hse06_gap_eV": 1.48, "r2scan_rvv10_gap_without_spin_orbit_coupling_eV": 1.01, "spin_orbit_coupling_included": true, "bare_ionisation_energy_eV": 6.16, "bare_electron_affinity_eV": 4.68}, "film": {"formula": "TaSi2", "space_group": "P6_422", "lattice_lengths_A": [4.767, 4.767, 6.553], "face": "(0001)", "cells_in_the_ending": 1, "outer_planes_before_relaxing": "TaSi₂, TaSi₂ at 2.2 Å", "on_the_relaxed_bare_face": "each element's outermost atom lies at a depth of 0.0 Å for Si and 0.3 Å for Ta", "note": "The lattice lengths are the unstrained crystal's, and the bare levels the strained film's.", "bare_work_function_eV": 4.45}, "fit": "6 cells of TaSi₂(0001) on 2 of Ag₅SbS₄(110), with [1-100] along [001], in 125.1 Å² and 268 atoms; the film is strained by +3.9% and +1.9% in the plane and −1.0% along its normal", "values": {"electron_barrier_eV": 0.43, "hole_barrier_eV": 1.05, "work_of_separation_J_per_m2": 1.78, "shortest_distance_across_A": 2.28, "interface_dipole_eV": -0.67}, "standard_errors": {}, "definitions": {"electron_barrier_eV": "The substrate's conduction edge less the Fermi level.", "hole_barrier_eV": "The Fermi level less the substrate's valence edge.", "work_of_separation_J_per_m2": "The energy to part the interface into two relaxed slabs, with the film still strained.", "shortest_distance_across_A": "The shortest distance between an atom of the substrate and one of the film.", "interface_dipole_eV": "How far joining raises the film's levels against the substrate's, from where a common vacuum level puts them."}, "search": ["the learned potential PET-MAD, with D3's dispersion, relaxed 32 placings, and has a work of separation of 1.86 J/m² for this one", "Ag₅SbS₄ ends, before relaxing and in one cell of its face, in Ag, S at 0.6 Å, S at 1.1 Å, Ag at 1.8 Å (the cut goes through a plane of Ag₂, and leaves it partly filled, with Ag)", "TaSi₂ ends, before relaxing and in one cell of its face, in TaSi₂, TaSi₂ at 2.2 Å", "TaSi₂ is chiral, and the search may have laid it in either hand"], "other_endings": [], "bonding": "shortest distance across 2.28 Å (Si–S, the film's atom first); contacts within 1.17 times their covalent radii and 0.7 Å of both atoms' shortest: Si–S 3.2 per nm² at 2.28–2.33 Å, Ta–S 3.2 per nm² at 2.42–2.65 Å, Si–Ag 10.4 per nm² at 2.48–2.74 Å, Ta–Ag 6.4 per nm² at 2.76–3.15 Å, Ta–Sb 0.8 per nm² at 3.16 Å", "structure": {"cell_A": [[0.0, 8.581, 0.0], [-14.573, 0.0, 0.0], [0.0, 0.0, 51.84]], "symbols": "Ag S S Ag Ag Ag Sb Ag S S S S Ag Sb Ag Ag Ag Ag S S S S Ag Ag Ag Ag Sb Ag S S S S Ag Sb Ag Ag Ag Ag S S S S Ag Ag Ag Ag Sb Ag S S S S Ag Sb Ag Ag Ag Ag S S S S Ag Ag Ag Ag Sb Ag S S S S Ag Sb Ag Ag Ag S S Ag Ag S S Ag Ag Ag Sb Ag S S S S Ag Sb Ag Ag Ag Ag S S S S Ag Ag Ag Ag Sb Ag S S S S Ag Sb Ag Ag Ag Ag S S S S Ag Ag Ag Ag Sb Ag S S S S Ag Sb Ag Ag Ag Ag S S S S Ag Ag Ag Ag Sb Ag S S S S Ag Sb Ag Ag Ag S S Ag Ta Si Si Ta Si Si Ta Si Si Ta Si Si Ta Si Si Ta Si Si Ta Si Si Ta Si Si Ta Si Si Ta Si Si Ta Si Si Ta Si Si Ta Si Si Ta Si Si Ta Si Si Ta Si Si Ta Si Si Ta Si Si Ta Si Si Ta Si Si Ta Si Si Ta Si Si Ta Si Si Ta Si Si Ta Si Si Ta Si Si Ta Si Si Ta Si Si Ta Si Si Ta Si Si Ta Si Si Ta Si Si Ta Si Si Ta Si Si Ta Si Si Ta Si Si", "substrate_atoms": 160, "positions_from_the_learned_potential_A": [[-3.2, 6.18, 6.79], [-5.37, 7.11, 6.56], [-1.1, 5.13, 7.09], [-4.43, 8.45, 8.24], [-0.32, 7.24, 8.22], [-5.31, 5.63, 8.62], [-1.63, 3.69, 8.96], [-5.11, 3.04, 10.16], [-0.19, 0.34, 10.07], [-3.27, 5.09, 10.18], [-3.87, 0.97, 10.28], [-7.04, 4.56, 10.32], [-1.99, 7.21, 10.61], [-5.56, 8.02, 11.32], [-1.84, 1.29, 11.92], [-6.84, 2.98, 12.36], [-3.6, 4.24, 12.58], [-0.65, 5.69, 12.68], [-5.83, 0.87, 13.3], [-2.42, 7.35, 13.32], [-1.76, 3.06, 13.74], [-5.64, 5.16, 13.75], [-3.53, 1.4, 14.37], [-0.58, 8.53, 14.48], [-4.7, 7.24, 14.81], [-2.24, 5.69, 15.19], [-5.96, 3.68, 15.69], [-2.13, 2.94, 16.43], [-4.33, 0.31, 16.72], [-0.29, 5.16, 16.8], [-0.77, 0.87, 16.83], [-4.01, 4.6, 16.92], [-6.22, 7.24, 17.21], [-2.39, 7.97, 17.95], [-6.1, 1.4, 18.45], [-3.64, 2.94, 18.83], [-0.47, 4.24, 19.16], [-4.81, 5.69, 19.26], [-2.7, 0.87, 19.88], [-6.58, 7.35, 19.9], [-5.92, 3.06, 20.32], [-2.52, 5.16, 20.34], [-0.4, 1.4, 20.96], [-4.75, 8.53, 21.06], [-1.57, 7.24, 21.39], [-6.4, 5.69, 21.77], [-2.83, 3.68, 22.27], [-6.29, 2.94, 23.01], [-1.21, 0.31, 23.3], [-4.45, 5.16, 23.39], [-4.93, 0.87, 23.41], [-0.89, 4.6, 23.5], [-3.09, 7.24, 23.79], [-6.55, 7.97, 24.53], [-2.98, 1.4, 25.03], [-0.52, 2.94, 25.41], [-4.63, 4.24, 25.74], [-1.69, 5.69, 25.85], [-6.86, 0.87, 26.47], [-3.46, 7.35, 26.48], [-2.8, 3.06, 26.9], [-6.68, 5.16, 26.92], [-4.56, 1.4, 27.54], [-1.64, 0.02, 27.56], [-5.77, 7.28, 27.81], [-3.26, 5.34, 28.15], [-6.87, 3.75, 28.92], [-3.41, 2.82, 29.9], [-5.47, 0.34, 29.83], [-1.24, 5.27, 29.97], [-1.91, 0.9, 30.01], [-4.94, 4.71, 30.04], [-7.61, 7.49, 29.96], [-3.45, 7.5, 30.09], [-6.16, 8.44, 32.2], [-3.72, 1.61, 32.6], [-2.27, 4.12, 32.21], [-3.32, 6.65, 32.63], [-5.86, 3.07, 32.55], [-1.02, 0.87, 32.34], [-10.49, 6.18, 6.79], [-12.65, 7.11, 6.56], [-8.39, 5.13, 7.09], [-11.72, 8.45, 8.24], [-7.61, 7.24, 8.22], [-12.6, 5.63, 8.62], [-8.91, 3.69, 8.96], [-12.4, 3.04, 10.16], [-7.48, 0.34, 10.07], [-10.56, 5.09, 10.18], [-11.16, 0.97, 10.28], [-14.33, 4.56, 10.32], [-9.28, 7.21, 10.61], [-12.85, 8.02, 11.32], [-9.12, 1.29, 11.92], [-14.12, 2.98, 12.36], [-10.89, 4.24, 12.58], [-7.94, 5.69, 12.68], [-13.11, 0.87, 13.3], [-9.71, 7.35, 13.32], [-9.05, 3.06, 13.74], [-12.93, 5.16, 13.75], [-10.82, 1.4, 14.37], [-7.87, 8.53, 14.48], [-11.99, 7.24, 14.81], [-9.53, 5.69, 15.19], [-13.24, 3.68, 15.69], [-9.41, 2.94, 16.43], [-11.62, 0.31, 16.72], [-7.57, 5.16, 16.8], [-8.06, 0.87, 16.83], [-11.3, 4.6, 16.92], [-13.5, 7.24, 17.21], [-9.68, 7.97, 17.95], [-13.39, 1.4, 18.45], [-10.93, 2.94, 18.83], [-7.76, 4.24, 19.16], [-12.1, 5.69, 19.26], [-9.99, 0.87, 19.88], [-13.87, 7.35, 19.9], [-13.21, 3.06, 20.32], [-9.8, 5.16, 20.34], [-7.69, 1.4, 20.96], [-12.03, 8.53, 21.06], [-8.86, 7.24, 21.39], [-13.69, 5.69, 21.77], [-10.12, 3.68, 22.27], [-13.57, 2.94, 23.01], [-8.49, 0.31, 23.3], [-11.73, 5.16, 23.39], [-12.22, 0.87, 23.41], [-8.17, 4.6, 23.5], [-10.38, 7.24, 23.79], [-13.84, 7.97, 24.53], [-10.27, 1.4, 25.03], [-7.8, 2.94, 25.41], [-11.92, 4.24, 25.74], [-8.97, 5.69, 25.85], [-14.15, 0.87, 26.47], [-10.74, 7.35, 26.48], [-10.08, 3.06, 26.9], [-13.96, 5.16, 26.92], [-11.85, 1.4, 27.54], [-9.01, 0.12, 27.67], [-12.98, 7.27, 27.94], [-10.43, 5.92, 28.48], [-14.11, 3.76, 28.97], [-10.42, 2.86, 29.5], [-12.7, 0.31, 29.98], [-8.52, 5.19, 30.05], [-9.22, 0.9, 30.38], [-12.06, 4.66, 30.02], [-14.51, 7.28, 30.36], [-10.92, 7.9, 31.51], [-12.74, 1.31, 32.44], [-10.87, 3.6, 32.17], [-8.21, 5.97, 32.41], [-12.99, 6.35, 32.81], [-14.35, 3.26, 32.13], [-8.5, 1.68, 32.61], [-9.55, 7.97, 45.16], [-12.02, 0.76, 45.28], [-7.08, 6.63, 45.28], [-8.33, 5.82, 43.12], [-8.33, 0.18, 43.1], [-10.76, 7.17, 43.1], [-7.12, 7.97, 40.96], [-9.5, 0.85, 40.96], [-9.59, 6.51, 40.96], [-9.55, 7.98, 38.81], [-12.03, 0.86, 38.81], [-7.07, 6.51, 38.83], [-8.35, 5.85, 36.71], [-8.33, 0.21, 36.67], [-10.8, 7.18, 36.69], [-7.19, 7.82, 34.63], [-9.58, 0.53, 34.54], [-9.64, 6.55, 34.5], [-4.69, 7.97, 45.16], [-7.17, 0.76, 45.28], [-2.22, 6.63, 45.28], [-3.47, 5.82, 43.12], [-3.47, 0.18, 43.1], [-5.91, 7.17, 43.1], [-2.26, 7.97, 40.96], [-4.64, 0.85, 40.96], [-4.73, 6.51, 40.96], [-4.69, 7.97, 38.82], [-7.16, 0.87, 38.8], [-2.22, 6.51, 38.81], [-3.48, 5.8, 36.66], [-3.47, 0.17, 36.67], [-5.91, 7.14, 36.71], [-2.28, 7.9, 34.56], [-4.81, 0.37, 34.54], [-4.81, 6.44, 34.41], [-7.12, 3.68, 45.16], [-9.59, 5.05, 45.28], [-4.65, 2.34, 45.28], [-5.9, 1.53, 43.12], [-5.9, 4.47, 43.1], [-8.34, 2.88, 43.1], [-4.69, 3.68, 40.96], [-7.07, 5.14, 40.96], [-7.16, 2.22, 40.96], [-7.12, 3.68, 38.82], [-9.61, 5.14, 38.83], [-4.65, 2.2, 38.8], [-5.92, 1.55, 36.58], [-5.89, 4.47, 36.7], [-8.37, 2.9, 36.69], [-4.66, 3.74, 34.56], [-7.09, 5.11, 34.56], [-7.1, 2.55, 34.46], [-14.41, 7.97, 45.16], [-2.31, 0.76, 45.28], [-11.93, 6.63, 45.28], [-13.19, 5.82, 43.12], [-13.19, 0.18, 43.1], [-1.05, 7.17, 43.1], [-11.98, 7.97, 40.96], [-14.36, 0.85, 40.96], [-14.45, 6.51, 40.96], [-14.4, 7.97, 38.81], [-2.31, 0.86, 38.8], [-11.94, 6.51, 38.81], [-13.2, 5.81, 36.66], [-13.16, 0.18, 36.66], [-1.06, 7.16, 36.7], [-11.96, 7.96, 34.51], [-14.43, 0.49, 34.51], [-14.52, 6.49, 34.48], [-2.26, 3.68, 45.16], [-4.74, 5.05, 45.28], [-14.36, 2.34, 45.28], [-1.04, 1.53, 43.12], [-1.04, 4.47, 43.1], [-3.48, 2.88, 43.1], [-14.41, 3.68, 40.96], [-2.21, 5.14, 40.96], [-2.31, 2.22, 40.96], [-2.27, 3.67, 38.81], [-4.73, 5.14, 38.82], [-14.35, 2.2, 38.81], [-1.03, 1.51, 36.63], [-1.0, 4.45, 36.71], [-3.48, 2.87, 36.66], [-14.43, 3.65, 34.48], [-2.16, 5.03, 34.61], [-2.28, 2.33, 34.55], [-11.98, 3.68, 45.16], [-14.45, 5.05, 45.28], [-9.5, 2.34, 45.28], [-10.76, 1.53, 43.12], [-10.76, 4.47, 43.1], [-13.19, 2.88, 43.1], [-9.55, 3.68, 40.96], [-11.93, 5.14, 40.96], [-12.02, 2.22, 40.96], [-11.99, 3.67, 38.81], [-14.45, 5.15, 38.82], [-9.5, 2.22, 38.81], [-10.76, 1.54, 36.65], [-10.76, 4.5, 36.7], [-13.19, 2.88, 36.63], [-9.51, 3.81, 34.61], [-11.89, 5.13, 34.46], [-11.88, 2.44, 34.49]], "relaxed_positions_A": [[-3.2, 6.18, 6.79], [-5.37, 7.11, 6.56], [-1.1, 5.13, 7.09], [-4.43, 8.45, 8.24], [-0.32, 7.24, 8.22], [-5.31, 5.63, 8.62], [-1.63, 3.69, 8.96], [-5.11, 3.04, 10.16], [-0.19, 0.34, 10.07], [-3.27, 5.09, 10.18], [-3.87, 0.97, 10.28], [-7.04, 4.56, 10.32], [-1.99, 7.21, 10.61], [-5.56, 8.02, 11.32], [-1.84, 1.29, 11.92], [-6.84, 2.98, 12.36], [-3.6, 4.24, 12.58], [-0.65, 5.69, 12.68], [-5.83, 0.87, 13.3], [-2.42, 7.35, 13.32], [-1.76, 3.06, 13.74], [-5.64, 5.16, 13.75], [-3.53, 1.4, 14.37], [-0.58, 8.53, 14.48], [-4.7, 7.24, 14.81], [-2.24, 5.69, 15.19], [-5.96, 3.68, 15.69], [-2.13, 2.94, 16.43], [-4.33, 0.31, 16.72], [-0.29, 5.16, 16.8], [-0.77, 0.87, 16.83], [-4.01, 4.6, 16.92], [-6.22, 7.24, 17.21], [-2.39, 7.97, 17.95], [-6.1, 1.4, 18.45], [-3.64, 2.94, 18.83], [-0.47, 4.24, 19.16], [-4.81, 5.69, 19.26], [-2.7, 0.87, 19.88], [-6.58, 7.35, 19.9], [-5.92, 3.06, 20.32], [-2.52, 5.16, 20.34], [-0.4, 1.4, 20.96], [-4.75, 8.53, 21.06], [-1.57, 7.24, 21.39], [-6.4, 5.69, 21.77], [-2.83, 3.68, 22.27], [-6.29, 2.94, 23.01], [-1.21, 0.31, 23.3], [-4.45, 5.16, 23.39], [-4.93, 0.87, 23.41], [-0.89, 4.6, 23.5], [-3.09, 7.24, 23.79], [-6.55, 7.97, 24.53], [-2.98, 1.4, 25.03], [-0.52, 2.94, 25.41], [-4.63, 4.24, 25.74], [-1.69, 5.69, 25.85], [-6.86, 0.87, 26.47], [-3.46, 7.35, 26.48], [-2.8, 3.06, 26.9], [-6.68, 5.16, 26.92], [-4.56, 1.4, 27.54], [-1.68, 0.11, 27.56], [-5.79, 7.26, 27.82], [-3.26, 5.35, 28.16], [-6.88, 3.74, 28.93], [-3.45, 2.82, 30.01], [-5.47, 0.29, 29.79], [-1.25, 5.25, 29.98], [-1.93, 0.93, 30.02], [-4.95, 4.72, 30.01], [-7.63, 7.45, 29.96], [-3.41, 7.53, 30.11], [-6.17, 8.47, 32.2], [-3.64, 1.56, 32.78], [-2.28, 4.05, 32.36], [-3.36, 6.52, 32.69], [-5.77, 2.97, 32.58], [-0.98, 0.67, 32.29], [-10.49, 6.18, 6.79], [-12.65, 7.11, 6.56], [-8.39, 5.13, 7.09], [-11.72, 8.45, 8.24], [-7.61, 7.24, 8.22], [-12.6, 5.63, 8.62], [-8.91, 3.69, 8.96], [-12.4, 3.04, 10.16], [-7.48, 0.34, 10.07], [-10.56, 5.09, 10.18], [-11.16, 0.97, 10.28], [-14.33, 4.56, 10.32], [-9.28, 7.21, 10.61], [-12.85, 8.02, 11.32], [-9.12, 1.29, 11.92], [-14.12, 2.98, 12.36], [-10.89, 4.24, 12.58], [-7.94, 5.69, 12.68], [-13.11, 0.87, 13.3], [-9.71, 7.35, 13.32], [-9.05, 3.06, 13.74], [-12.93, 5.16, 13.75], [-10.82, 1.4, 14.37], [-7.87, 8.53, 14.48], [-11.99, 7.24, 14.81], [-9.53, 5.69, 15.19], [-13.24, 3.68, 15.69], [-9.41, 2.94, 16.43], [-11.62, 0.31, 16.72], [-7.57, 5.16, 16.8], [-8.06, 0.87, 16.83], [-11.3, 4.6, 16.92], [-13.5, 7.24, 17.21], [-9.68, 7.97, 17.95], [-13.39, 1.4, 18.45], [-10.93, 2.94, 18.83], [-7.76, 4.24, 19.16], [-12.1, 5.69, 19.26], [-9.99, 0.87, 19.88], [-13.87, 7.35, 19.9], [-13.21, 3.06, 20.32], [-9.8, 5.16, 20.34], [-7.69, 1.4, 20.96], [-12.03, 8.53, 21.06], [-8.86, 7.24, 21.39], [-13.69, 5.69, 21.77], [-10.12, 3.68, 22.27], [-13.57, 2.94, 23.01], [-8.49, 0.31, 23.3], [-11.73, 5.16, 23.39], [-12.22, 0.87, 23.41], [-8.17, 4.6, 23.5], [-10.38, 7.24, 23.79], [-13.84, 7.97, 24.53], [-10.27, 1.4, 25.03], [-7.8, 2.94, 25.41], [-11.92, 4.24, 25.74], [-8.97, 5.69, 25.85], [-14.15, 0.87, 26.47], [-10.74, 7.35, 26.48], [-10.08, 3.06, 26.9], [-13.96, 5.16, 26.92], [-11.85, 1.4, 27.54], [-9.04, 0.16, 27.72], [-13.0, 7.26, 28.0], [-10.47, 5.84, 28.44], [-14.13, 3.75, 28.97], [-10.4, 2.8, 29.49], [-12.65, 0.24, 30.07], [-8.56, 5.15, 30.06], [-9.21, 0.88, 30.46], [-12.07, 4.61, 30.01], [-14.4, 7.16, 30.48], [-10.88, 7.88, 31.63], [-12.76, 1.31, 32.59], [-10.79, 3.55, 32.14], [-8.21, 6.01, 32.43], [-13.04, 6.17, 32.87], [-14.43, 3.15, 32.18], [-8.48, 1.71, 32.75], [-9.54, 8.02, 45.25], [-12.01, 0.81, 45.37], [-7.06, 6.68, 45.37], [-8.32, 5.88, 43.21], [-8.32, 0.24, 43.19], [-10.75, 7.23, 43.19], [-7.11, 8.02, 41.04], [-9.49, 0.91, 41.04], [-9.58, 6.56, 41.04], [-9.54, 8.02, 38.89], [-12.01, 0.92, 38.87], [-7.03, 6.55, 38.91], [-8.32, 5.89, 36.77], [-8.32, 0.29, 36.71], [-10.78, 7.2, 36.74], [-7.24, 7.82, 34.66], [-9.6, 0.44, 34.59], [-9.63, 6.49, 34.53], [-4.68, 8.02, 45.25], [-7.15, 0.81, 45.37], [-2.21, 6.68, 45.37], [-3.46, 5.88, 43.21], [-3.46, 0.24, 43.19], [-5.9, 7.23, 43.19], [-2.25, 8.02, 41.04], [-4.63, 0.91, 41.04], [-4.72, 6.56, 41.04], [-4.66, 8.02, 38.89], [-7.16, 0.92, 38.87], [-2.18, 6.56, 38.89], [-3.47, 5.88, 36.75], [-3.44, 0.3, 36.69], [-5.92, 7.21, 36.77], [-2.33, 7.93, 34.6], [-4.84, 0.3, 34.56], [-4.8, 6.47, 34.52], [-7.11, 3.73, 45.25], [-9.58, 5.1, 45.37], [-4.64, 2.39, 45.37], [-5.89, 1.59, 43.21], [-5.89, 4.53, 43.19], [-8.32, 2.94, 43.19], [-4.68, 3.73, 41.04], [-7.06, 5.2, 41.04], [-7.15, 2.27, 41.04], [-7.11, 3.73, 38.89], [-9.61, 5.2, 38.91], [-4.63, 2.25, 38.87], [-5.89, 1.57, 36.63], [-5.87, 4.55, 36.75], [-8.35, 2.9, 36.73], [-4.62, 3.85, 34.57], [-7.09, 5.17, 34.6], [-7.03, 2.71, 34.5], [-14.4, 8.02, 45.25], [-2.3, 0.81, 45.37], [-11.92, 6.68, 45.37], [-13.18, 5.88, 43.21], [-13.17, 0.24, 43.19], [-1.04, 7.23, 43.19], [-11.96, 8.02, 41.04], [-14.35, 0.91, 41.04], [-14.44, 6.56, 41.04], [-14.38, 8.03, 38.88], [-2.3, 0.92, 38.87], [-11.91, 6.56, 38.89], [-13.18, 5.84, 36.73], [-13.13, 0.31, 36.68], [-1.06, 7.24, 36.76], [-12.01, 7.91, 34.59], [-14.45, 0.41, 34.52], [-14.5, 6.55, 34.58], [-2.25, 3.73, 45.25], [-4.72, 5.1, 45.37], [-14.35, 2.39, 45.37], [-1.03, 1.59, 43.21], [-1.03, 4.53, 43.19], [-3.47, 2.94, 43.19], [-14.39, 3.73, 41.04], [-2.2, 5.2, 41.04], [-2.29, 2.27, 41.04], [-2.27, 3.74, 38.88], [-4.75, 5.2, 38.9], [-14.32, 2.26, 38.87], [-1.01, 1.59, 36.65], [-0.99, 4.5, 36.76], [-3.49, 2.9, 36.7], [-14.37, 3.82, 34.51], [-2.11, 5.22, 34.67], [-2.23, 2.56, 34.61], [-11.97, 3.73, 45.25], [-14.44, 5.1, 45.37], [-9.49, 2.39, 45.37], [-10.75, 1.59, 43.21], [-10.75, 4.53, 43.19], [-13.18, 2.94, 43.19], [-9.54, 3.73, 41.04], [-11.92, 5.2, 41.04], [-12.01, 2.27, 41.04], [-11.98, 3.73, 38.89], [-14.46, 5.2, 38.9], [-9.47, 2.25, 38.88], [-10.74, 1.64, 36.68], [-10.71, 4.54, 36.78], [-13.2, 2.92, 36.66], [-9.48, 3.83, 34.66], [-11.84, 5.17, 34.58], [-11.84, 2.64, 34.49]], "largest_force_eV_per_A": 0.034}, "notes_on_the_results": {"warnings": ["Ag₅SbS₄'s bare levels, and so the dipole, are those of its partly filled plane, and may be far from a real surface's. So may the line-up, where the crystals hardly bond.", "The joined cell has rearranged, moving an atom of S in Ag₅SbS₄ by 3.9 Å, and another search could end elsewhere.", "The crystals have begun to react or mix, and the values include that. These atoms have lost at least half of their shortest bonds to their own crystal, and are bonded to the other: 1 Ag of Ag₅SbS₄ (from S to Si)."]}, "run_times": ["structure search with the learned potential PET-MAD and D3 (268 atoms): 621 s on 16 vCPUs (Intel Xeon).", "r²SCAN+rVV10 potentials and edges of a bulk crystal in our DFT code (20 atoms): 12 s on 16 vCPUs (AMD EPYC).", "HSE06 band edges of a bulk crystal in our DFT code (20 atoms): 11 s on 60 vCPUs (AMD EPYC).", "r²SCAN+rVV10 relaxation of a slab in our DFT code, 3 runs (108 to 268 atoms): 221 to 3,837 s each on 16 vCPUs (Intel Xeon).", "r²SCAN+rVV10 single point of a slab in our DFT code (268 atoms): 381 s on 60 vCPUs (AMD EPYC).", "r²SCAN+rVV10 single point of a slab in our DFT code, 2 runs (108 to 160 atoms): 78 to 318 s each on 16 vCPUs (Intel Xeon)."]}